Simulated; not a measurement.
{"property": "how strain changes a point defect's energies", "host": "polar Hf0.5Zr0.5O2 with its cations ordered", "formula": "HfZrO4", "defect": "Si on a site of Hf paired with Sr on a site of Hf", "symbol": "Si_Hf–Sr_Hf", "method": "Plane-wave PAW DFT, in a supercell of 144 sites with one k-point away from Γ, Gaussian smearing of 0.01 eV and no symmetry, at 0 K and without vibrations, dispersion or spin–orbit coupling. Each charge starts from its own lowest site, structure and spin, which a search of many sites, rebonded shapes and random moves had found in r²SCAN and HSE06, without strain and with an older build. HSE06 relaxed the atoms to 0.005 eV/Å without strain, and to 0.01 at each strain of the series. DD-r²SCAN and r²SCAN each moved the atoms again, without strain. Each method has its own lattice and elastic constants, and its cutoff's middle is 510 eV in HSE06, 570 eV in DD-r²SCAN and 570 eV in r²SCAN. DD-r²SCAN is a dielectric-dependent global hybrid on r²SCAN, whose 20.5% of exact exchange is the inverse of r²SCAN's optical permittivity. Each relaxed cell was searched for lower electronic states. A strained one starts from the unstrained structure and magnetic order, so another form may come lower under strain. Dipoles come from the stress less the perfect supercell's, averaged over the defect's own symmetry. Charged formation energies have Kumagai and Oba's correction, with r²SCAN's static permittivity and its slope in the strain. Their dipoles take the band edge's own slope, in place of the program's estimated offset.", "known_error": "Against measurements, and as a share of their mean size, HSE06 missed the volumes of 12 dopants in Si, Ge, GaAs and diamond by 20% on average, the pressure shifts of 16 levels in Si, Ge, GaAs and InP by 19%, and the traceless dipoles of 6 defects in Si and diamond by 26%, with every clear sign right. Most of those levels' shifts are largely the band's own. No other host was checked, and so no oxide or nitride.", "definitions": "Strain and stress are positive in tension. The conventional cell's a lies along x and its b in the plane of x and y, and tensors are listed as xx, yy, zz, yz, xz and xy. The elastic dipole is minus the formation energy's slope in the strain, with the atoms' chemical potentials fixed. The relaxation volume is that energy's slope in the pressure, where 1 Å³ is 6.24 meV/GPa. It's the crystal's change of volume at a fixed number of sites. An atom's listed neighbours are only its nearest, and may leave out bonds that are over about a tenth longer. A charged defect's values depend on where its electrons go, and have the Fermi level tied to the valence band's top unless they name the conduction band. Where a strain splits either edge, dipoles and slopes take its mean, while the series takes the highest valence state and the lowest conduction one. Under biaxial strain the crystal is a film on the named plane with a free face, and under uniaxial stress a bar along the named direction with free sides, both by linear elasticity. The values hold only for the printed form and its copies under the host's symmetry. Any form on an unlike site or along an unlike bond wasn't strained, though it can lie close in energy and have slopes of the other sign.", "notes": ["By the search it can also take the charge 0, at which it wasn't strained."], "host_crystal": {"space_group": "Pc", "a_b_c_Å": {"HSE06": [5.256, 5.046, 5.072], "DD-r²SCAN": [5.242, 5.034, 5.059], "r²SCAN": [5.265, 5.051, 5.078]}, "β_in_HSE06_degrees": 90.2, "volume_per_atom_Å3": {"HSE06": 11.21, "DD-r²SCAN": 11.13, "r²SCAN": 11.25}, "bulk_modulus_GPa": {"HSE06": 215, "DD-r²SCAN": 227, "r²SCAN": 214}, "elastic_constants_in_HSE06_GPa": {"C11": 370, "C12": 141, "C13": 105, "C22": 415, "C23": 132, "C25": 3, "C33": 406, "C35": 3, "C44": 95, "C46": -2, "C55": 88, "C66": 130}, "band_gap_eV": {"HSE06": 5.63, "DD-r²SCAN": 6.36, "r²SCAN": 4.47}, "gap_under_pressure_meV_per_GPa": {"HSE06": 10.9, "DD-r²SCAN": 13.5, "r²SCAN": 13.0}, "dipole_to_add_per_unit_charge_for_the_conduction_band_in_HSE06_eV": [-0.3, 3.6, 4.3, 0.0, 0.6, 0.0]}, "states": [{"charge": -2, "net_spin_μB": 0, "structure_in_HSE06": {"point_group_within_0.1_Å": "1", "in_words": "One Sr has 7 O at 2.34 to 2.53 Å and 1 Si at 3.32 Å, and lies 0.24 Å from a site of Hf, which in the perfect crystal has 7 neighbours at a mean 2.15 Å. One Si has 4 O at 1.66 to 1.71 Å, and lies 0.56 Å from a site of Hf, which in the perfect crystal has 7 neighbours at a mean 2.15 Å. The host's other largest moves are O by 0.73 Å, O by 0.57 Å and O by 0.44 Å.", "nearest_atoms_Å": ["Si -1.28 1.04 0.17", "Sr 1.28 -1.04 -0.18", "O 0.07 1.01 -0.78", "O -2.10 -0.14 -0.65", "O -0.67 0.41 1.59", "O -2.33 2.22 0.85", "O -0.11 -2.33 1.20", "O 3.30 -0.13 -0.97", "O 2.00 -0.16 1.93", "O -0.30 -2.32 -1.51", "O 2.59 -2.70 -1.53", "O 2.71 -2.64 1.16", "O 0.09 3.30 -1.65"]}, "Bader_charges_and_volumes_in_HSE06": "Sr +1.60 e and 14.3 Å³; Si +3.27 e and 3.1 Å³; the perfect host's Hf +2.78 e and 9.7 Å³; the perfect host's O -1.38 e and 11.9 Å³; the perfect host's Zr +2.74 e and 9.8 Å³", "elastic_dipole_eV": {"HSE06": [10.1, 18.4, 16.6, -8.4, 5.4, 8.8], "DD-r²SCAN": [10.5, 18.7, 16.9, -8.4, 5.6, 9.1], "r²SCAN": [10.3, 18.2, 16.5, -7.9, 5.3, 8.7]}, "relaxation_volume_Å3": {"HSE06": 10.8, "DD-r²SCAN": 10.6, "r²SCAN": 11.0}, "relaxation_volume_with_the_Fermi_level_at_the_conduction_band_Å3": {"HSE06": 7.3, "DD-r²SCAN": 6.3, "r²SCAN": 6.8}, "slopes_of_the_formation_energy": {"meV_per_%_of_biaxial_strain": {"(0 0 1)": {"HSE06": -188, "DD-r²SCAN": -191, "r²SCAN": -186}}, "meV_per_%_of_strain_under_uniaxial_stress": {"[1 0 0]": {"HSE06": -21, "DD-r²SCAN": -20, "r²SCAN": -21}}}}], "agreement_of_the_methods": "Each of the defect's volumes and slopes has 3 methods. Of the 4 that aren't close to zero, they agree on every sign, and their range is a median 4% of the largest size.", "series_in_HSE06": {"hydrostatic_pressure": {"volume_change_%": [-1.5, 0.0, 1.5], "pressure_GPa": [3.38, 0.0, -3.06], "band_gap_eV": [5.668, 5.627, 5.598], "charge_-2": {"change_in_formation_energy_meV": [210, 0, -220], "mean_distance_from_Sr_to_its_7_nearest_O_Å": [2.419, 2.432, 2.445], "mean_distance_from_Si_to_its_4_nearest_O_Å": [1.673, 1.673, 1.673]}}, "biaxial_strain_on_(0 0 1)": {"strain_%": [-2.0, -1.0, 0.0, 1.0, 2.0], "stress_GPa": [-10.21, -4.89, 0.0, 4.36, 8.01], "volume_change_per_unit_strain": 1.42, "band_gap_eV": [5.648, 5.638, 5.627, 5.625, 5.643], "rise_of_the_valence_top_beyond_its_mean_slope_meV": [0, -1, 0, -4, -19], "charge_-2": {"change_in_formation_energy_meV": [243, 157, 0, -211, -460], "mean_distance_from_Sr_to_its_7_nearest_O_Å": [2.408, 2.419, 2.432, 2.444, 2.457], "mean_distance_from_Si_to_its_4_nearest_O_Å": [1.676, 1.674, 1.673, 1.672, 1.669]}}, "uniaxial_stress_along_[1 0 0]": {"strain_%": [-1.0, 0.0, 1.0], "stress_GPa": [-3.24, 0.0, 2.98], "volume_change_per_unit_strain": 0.55, "band_gap_eV": [5.607, 5.627, 5.648], "charge_-2": {"change_in_formation_energy_meV": [11, 0, -29], "mean_distance_from_Sr_to_its_7_nearest_O_Å": [2.428, 2.432, 2.435], "mean_distance_from_Si_to_its_4_nearest_O_Å": [1.674, 1.673, 1.672]}}}, "run_times": ["HSE06 relaxation and search for lower states of the perfect supercell, in the DFT code (144 atoms): 38 s on one H100.", "HSE06 relaxation and search for lower states, in the DFT code (144 atoms): 58 s on one H100.", "HSE06 relaxations and searches for lower states under strain of the perfect supercell, in the DFT code, 2 runs (144 atoms): 71 to 140 s each on one H200.", "HSE06 relaxations and searches for lower states under strain of the perfect supercell, in the DFT code (144 atoms): 72 s on one H100.", "HSE06 relaxations and searches for lower states under strain, in the DFT code (144 atoms): 311 s on one H100.", "DD-r²SCAN relaxation and search for lower states of the perfect supercell, in the DFT code (144 atoms): 51 s on one H100.", "DD-r²SCAN relaxation and search for lower states, in the DFT code (144 atoms): 53 s on one H100.", "r²SCAN relaxation and search for lower states of the perfect supercell, in the DFT code (144 atoms): 185 s on 8 vCPUs (AMD EPYC).", "r²SCAN relaxation and search for lower states, in the DFT code (144 atoms): 327 s on 8 vCPUs (AMD EPYC 9755)."]}